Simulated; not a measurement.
{"formula": "FeCm4OS6", "space_group": "P6_3mc", "property": "magnetic ground state among collinear orders", "method": {"name": "r²SCAN", "program": "dft", "known_error": "On compounds of Ce, Yb and the actinides in our tests, it told rightly whether a magnet has a net moment or is an antiferromagnet in 29 of 41, and gave moments to 30 of 43 that have no magnetic order."}, "notes": ["The moments are spins alone, and a site's is that within a sphere whose radius is about 0.4 of its atom's shortest bond.", "A label such as Cm1 counts that element's sites, in the structure's order.", "The values with spin–orbit coupling rest on a further run, with no atom moved and the spins started along c. All the others leave it out.", "Nearly all the compounds of Cm from which the hull is built are copies of like elements' compounds, so a missing competing phase is likelier than usual.", "The fillings of the 5f orbitals in these states weren't compared, so some of the difference between them may not be a coupling of the spins."], "caution": "Some of these results are doubtful; see the notes after them.", "values": {"magnetic_order": "ferrimagnetic", "kind_of_order_is_decided_in_this_method": true, "net_moment_μB_per_formula_unit": 3.0, "magnetisation_T": 0.14, "site_moments_μB": {"Fe": -3.38, "Cm1": -6.34, "Cm2": [6.34, -6.36], "S1": -0.1}, "with_spin_orbit": {"sizes_of_spin_moments_μB": {"Fe": 3.37, "Cm": 6.17}, "net_spin_moment_μB_per_formula_unit": 2.84}, "without_it_on_the_same_k_points": {"sizes_of_spin_moments_μB": {"Fe": 3.38, "Cm": 6.35}, "net_spin_moment_μB_per_formula_unit": 3.0}, "list_of_orders_from_another_structure_or_filling": [{"order": "the ground state's order (spins opposed in none of the Fe–Fe pairs at 3.33 Å, 5/6 of the Cm2–Fe pairs at 3.37 Å, 5/6 of the Cm1–Cm2 pairs at 3.81 Å, 1/3 of the Cm2–Cm2 pairs at 5.47 Å, 5/6 of the Cm2–Fe pairs at 5.50 Å and 1/3 of the Cm2–Cm2 pairs at 5.93 Å)", "energy_meV_per_magnetic_atom": -45}, {"order": "spins opposed in half of the Fe–Fe pairs at 3.33 Å, 5/6 of the Cm2–Fe pairs at 3.37 Å, 2/3 of the Cm1–Cm2 pairs at 3.81 Å, 1/3 of the Cm2–Cm2 pairs at 5.47 Å, 1/3 of the Cm2–Fe pairs at 5.50 Å and half of the Cm2–Cm2 pairs at 5.93 Å", "energy_meV_per_magnetic_atom": -44}, {"order": "spins opposed in none of the Fe–Fe pairs at 3.33 Å, 2/3 of the Cm2–Fe pairs at 3.37 Å, 2/3 of the Cm1–Cm2 pairs at 3.81 Å, 2/3 of the Cm2–Cm2 pairs at 5.47 Å, 2/3 of the Cm2–Fe pairs at 5.50 Å and 2/3 of the Cm2–Cm2 pairs at 5.93 Å", "energy_meV_per_magnetic_atom": -44}, {"order": "Cm opposed to Fe (spins opposed in none of the Fe–Fe pairs at 3.33 Å, all of the Cm2–Fe pairs at 3.37 Å, none of the Cm1–Cm2 pairs at 3.81 Å, none of the Cm2–Cm2 pairs at 5.47 Å, all of the Cm2–Fe pairs at 5.50 Å and none of the Cm2–Cm2 pairs at 5.93 Å)", "energy_meV_per_magnetic_atom": -25}, {"order": "parallel spins", "energy_meV_per_magnetic_atom": 0}]}, "structure": {"cell": {"a": 9.222, "c": 6.637}, "sites": [["Fe", "2a", 0, 0, 0], ["Cm", "2b", "1/3", "2/3", 0.2019], ["Cm", "6c", 0.1974, 0.8026, 0.6727], ["O", "2b", "1/3", "2/3", 0.5488], ["S", "6c", 0.1227, 0.8773, 0.2768], ["S", "6c", 0.4683, 0.5317, 0.9512]], "relaxed_in": "r²SCAN", "starting_structure": "a guess, made by putting other elements into another crystal's structure, with its cell estimated from like compounds, by learned potentials and a fit to DFT's volumes"}, "ground_state": {"method": "r²SCAN", "program": "dft", "energy_above_hull_meV_per_atom": 40}, "notes_on_the_results": {"notes": ["By their coarse meshes of k-points, the list's energies can be several meV off.", "The runs in the list of orders had another structure, spin state or filling of the orbitals than the ground state, so their energies don't measure the coupling of its spins.", "Spins are parallel out to 3.32 Å, and opposed in 5/6 of the Cm2–Fe pairs at 3.35 Å and in 1/3 of the Cm2–Cm2 pairs at 3.76 Å. The pairs that S bridges at over 140° are Cm–S–Cm at 5.46 Å (148°) and 5.92 Å (160°), 1/3 opposed; Cm–S–Fe at 5.47 Å (158°), 5/6 opposed; and Cm–S–Fe at 5.68 Å (151°), all parallel.", "This is the lowest state found from 82 collinear starts. The list's distances and energies, per Fe or Cm atom, are from rougher runs with fewer k-points, on the structure to which parallel spins first relaxed. With the two compared states relaxed and with the full k-points, this state lies 26 meV per Fe or Cm atom below parallel spins. The list leaves out further states, from −43 up. In the list, the states at −25 and 0 are metals.", "Parallel spins gain 23 meV per Fe or Cm atom by a distortion that changes the crystal's symmetry, to which an opposed order led, and the comparison allows for that. Much of that gain may come from another filling of the f orbitals, and not from the atoms' moves.", "In its magnetic order, a distortion strains the crystal by up to 0.7% and shifts atoms by up to 0.08 Å, which is averaged out in the structure that is given. Before that averaging, half of Fe has 6 S at 2.44 to 2.73 Å and half has 6 S at 2.43 to 2.80 Å.", "Without a U, the gap in r²SCAN of a compound with moments on an open d shell can be several times too narrow."]}}